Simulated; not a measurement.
{"property": "binding of a point defect to a dislocation", "host": "Ru", "host_structure": "hcp", "dislocation": "basal ⟨a⟩ edge dislocation", "burgers_vector": "1/3⟨11-20⟩, 2.69 Å long", "line": "⟨1-100⟩", "glide_plane": "(0001)", "defect": "Nb in place of Ru", "series": ["Substitutes for Ru, and its vacancy, at the basal ⟨a⟩ edge dislocation in Ru, by defect", "Nb in place of Ru at the dislocations of Ru, by dislocation", "Substitutional Nb at the basal ⟨a⟩ edge dislocation in hcp elements, by host"], "definition": "The defect's energy in the perfect crystal less that at its best place found at the core, each over the same cell without it, so that a positive value means attraction. The defect is defined by the atoms added and removed, and may take any shape.", "cell": "A periodic cell of 744 atoms, 9.3 Å long along the line, has two straight dislocations of opposite sign. Each lies 23 Å from the nearest other, and the cell was strained to cancel its mean normal stresses across the line, which leaves shear stresses of up to 1.7 GPa. Like dislocations repeat every 42 Å on a glide plane, which makes a split or spread core narrower than a lone one. One dislocation takes the defect.", "method": "Plane-wave PAW DFT in our DFT code, at 0 K, with no vibrations or spin–orbit coupling. Every run has a cutoff of 330 eV (the middle of its fade, and below the program's default for many elements), with our DFT code's larger frozen core for Ru, and Gaussian smearing of 0.25 eV. PBEsol relaxed the structures, at its own lattice. The values in r²SCAN and RPBE are single points on those, scaled to each one's own volume. Each supercell's energy follows our DFT code's search for lower electronic states, magnetic ones included. The reference is a perfect supercell of 256 atoms with the same length along the line. Forces are under 0.02 eV/Å, with the atoms over 11 Å across the line from the defect held, on a 1×1×2 k-mesh that is shifted by a quarter step. Half-shifted meshes of 2×3×7 and 3×3×7 in the two cells, run from the same moments with no new search, change PBEsol's binding by +0.00 eV, which is added to each method's value. They also decide between places within 0.08 eV.", "search": "At the core the learned potential PET-MAD made 47 relaxations, from unlike sites and from random leaps. DFT relaxed 6 structures: the lowest of those and some sites picked for their strain or bonding. The perfect crystal was searched likewise, with 1 in DFT.", "known_errors": "This kind of calculation narrowly missed its check against measurements. r²SCAN gave 9 of 13 bindings within a factor of 1.5 (median error 18%), while H in Al, N in Fe, O in Ta and Ag in Al were 36 to 70% too weak. Differences between like cases had 13 of 16 signs right, but a median error of 53%, where 50% was allowed. That covers only the hosts Al, Fe, Ni, Cu, Ag, Ta and W. In a test with embedded-atom potentials, this cell bound a vacancy 35% more strongly in Mg and 9% more strongly in Zr than a cell over twice as wide. In 5 DFT repeats, a line at least half as long again changed the binding by 0.015 eV (3%) on average. In 11 random cases, a search twice as wide and from another seed changed none by over 0.03 eV (3%). On nine bindings in Al, Cu, Mo and W, eight of them in smaller cells, r²SCAN in VASP differed by 0.012 eV (2%) on average, and by at most 0.035 eV (9%). On 27 in Al, Nb and Ta it differed by 0.029 eV (4%) on average, and most for Fe, whose moments differed too: by 0.12 eV (14%) in Ta, and by 0.23 eV in Nb, where our DFT code found no binding. In 58 tests of r²SCAN, PBEsol and RPBE on small cells, these settings gave forces within 0.5% of those at 600 eV with the default cores.", "binding_energy_eV": {"PBEsol": 1.19, "r²SCAN": 1.26, "RPBE": 1.09}, "agreement": "All find attraction. They span 0.17 eV, or 14% of their mean size.", "by_place": {"about": "PBEsol's binding at each unlike place that it relaxed, on the relaxations' mesh, plus the finer meshes' change of the best place's binding. So the other rows can be 0.1 eV off.", "columns": ["x from the core's middle (Å)", "y", "the clean site's volume (% over the crystal's)", "nearest atoms", "binding (eV)"], "rows": [[0.3, 1.8, 8.9, "10 Ru at 2.51–3.05 Å", 1.19], [-1.2, 1.8, 11.2, "11 Ru at 2.52–3.11 Å", 1.05], [3.2, 1.8, 12.0, "13 Ru at 2.59–3.15 Å", 0.83], [8.3, -10.9, -0.2, "12 Ru at 2.66–2.72 Å", 0.0, "between the dislocations"], [-3.5, -0.3, -2.5, "11 Ru at 2.50–2.76 Å", -0.02], [-2.3, -2.5, -5.0, "12 Ru at 2.58–2.74 Å", -0.38]]}, "structures_in_PBEsol": {"about": "Of the main states. Atoms are given in Å from the guest, with z along the line, and at the core y normal to (0001). The crystal's nearest neighbours are 2.66 Å apart. A Löwdin charge depends on its basis, and suits only a comparison of the two places.", "clean_core": {"atoms_unlike_the_crystal's_by_common_neighbour_analysis_in_4.66_ang_of_line": {"fcc": 4, "other": 10}}, "at_the_core": {"ang_from_the_core's_middle": 1.8, "side": "away from the extra half-plane (stretched)", "clean_site's_Voronoi_volume_percent_over_the_crystal's": 8.9, "nearest_atoms": "10 Ru at 2.51–3.05 Å", "ang_off_its_site": 0.19, "host_atoms_that_moved_over_0.3_bonds": 0, "Lowdin_charge_e": 0.22, "moment_added_to_the_cell_muB": 0.0, "atoms": ["Nb 0.00 0.00 0.00", "Ru 0.00 1.99 1.53", "Ru -0.05 -2.27 -1.15", "Ru -1.51 2.03 -0.87", "Ru 1.53 2.04 -0.86", "Ru 1.17 -2.31 1.24", "Ru 1.84 -0.04 2.25", "Ru -1.25 -2.32 1.25", "Ru -1.85 -0.07 2.28", "Ru 1.82 -0.05 -2.44", "Ru -1.85 -0.08 -2.42", "Ru -3.17 0.03 -0.11", "Ru 3.21 0.02 -0.12", "Ru 2.42 -2.25 -1.06", "Ru -2.51 -2.28 -1.05", "Ru 0.00 1.96 -3.15", "Ru -2.95 2.09 1.45", "Ru 2.96 2.11 1.43"]}, "in_the_perfect_crystal": {"nearest_atoms": "12 Ru at 2.66–2.72 Å", "ang_off_its_site": 0.0, "host_atoms_that_moved_over_0.3_bonds": 0, "Lowdin_charge_e": 0.15, "moment_added_to_the_cell_muB": 0.0, "atoms": ["Nb 0.00 0.00 0.00", "Ru 0.00 2.15 1.57", "Ru 0.00 -2.15 1.57", "Ru -1.36 -2.15 -0.79", "Ru 1.36 -2.15 -0.79", "Ru -1.36 2.15 -0.79", "Ru 1.36 2.15 -0.79", "Ru -1.37 0.00 2.35", "Ru -1.36 0.00 -2.36", "Ru 1.37 0.00 2.35", "Ru 1.36 0.00 -2.36", "Ru -2.72 0.00 0.01", "Ru 2.72 0.00 0.01", "Ru 2.69 -2.12 1.55", "Ru 2.69 2.12 1.55", "Ru -2.69 -2.12 1.55", "Ru -2.69 2.12 1.55", "Ru 0.00 -2.12 -3.11", "Ru 0.00 2.12 -3.11"]}}, "run_times": ["PBEsol relaxation of the host alone in the dipole's cell, with a search for lower electronic states, in our DFT code (744 atoms): 293 s on one H200.", "a search of a defect's sites and shapes, with the learned potential PET-MAD, 2 runs (256 to 744 atoms): 94 to 243 s each on 16 vCPUs (AMD EPYC).", "PBEsol relaxation of the defect in the dipole's cell, with a search for lower electronic states, in our DFT code, 6 runs (744 atoms): 209 to 223 s each on one H100.", "PBEsol single point of the host alone in the dipole's cell, on a finer mesh, in our DFT code (744 atoms): 172 s on one H200.", "PBEsol single point of the defect in the dipole's cell, on a finer mesh, in our DFT code (744 atoms): 188 s on one H200.", "r²SCAN single point of the defect in the dipole's cell, with a search for lower electronic states, in our DFT code (744 atoms): 363 s on one H100.", "r²SCAN single point of the host alone in the dipole's cell, with a search for lower electronic states, in our DFT code (744 atoms): 313 s on one H200.", "RPBE single point of the defect in the dipole's cell, with a search for lower electronic states, in our DFT code (744 atoms): 210 s on one H100.", "RPBE single point of the host alone in the dipole's cell, with a search for lower electronic states, in our DFT code (744 atoms): 185 s on one H200.", "PBEsol relaxation of the host alone in the perfect supercell, with a search for lower electronic states, in our DFT code (256 atoms): 671 s on 16 vCPUs (AMD EPYC).", "PBEsol relaxation of the defect in the perfect supercell, with a search for lower electronic states, in our DFT code (256 atoms): 874 s on 16 vCPUs (AMD EPYC).", "PBEsol single point of the host alone in the perfect supercell, on a finer mesh, in our DFT code (256 atoms): 28 s on one H200.", "PBEsol single point of the defect in the perfect supercell, on a finer mesh, in our DFT code (256 atoms): 27 s on one H100.", "r²SCAN single point of the defect in the perfect supercell, with a search for lower electronic states, in our DFT code (256 atoms): 1,811 s on 16 vCPUs (AMD EPYC).", "r²SCAN single point of the host alone in the perfect supercell, with a search for lower electronic states, in our DFT code (256 atoms): 1,040 s on 16 vCPUs (AMD EPYC).", "RPBE single point of the defect in the perfect supercell, with a search for lower electronic states, in our DFT code (256 atoms): 1,038 s on 16 vCPUs (AMD EPYC).", "RPBE single point of the host alone in the perfect supercell, with a search for lower electronic states, in our DFT code (256 atoms): 582 s on 16 vCPUs (AMD EPYC)."]}